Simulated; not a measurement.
{"formula": "Cs3AgSi4", "space_group": "Pmmn", "property": "band gap", "method": {"name": "HSE06, without phonons or spin–orbit coupling, but for the values that name the coupling", "program": "dft", "known_error": "In our tests on 80 compounds of Cu or Ag, HSE06 missed the measured gap by 0.35 eV on average, and was usually too narrow."}, "notes": ["HSE06's band edges were sought on its k-mesh, at points where the ground state's bands lie at or near their edges, and where its own levels pointed to a narrower gap. So a place that symmetry doesn't fix is usually taken from those bands, and is only rough.", "Coordinates of k are in the reciprocal axes of the conventional cell."], "values": {"band_gap_eV": 1.67, "gap_type": "indirect", "valence_top_at": "zone-boundary point k = (0.5, 0.5, 0.5)", "conduction_bottom_at": "zone-boundary point k = (0.5, 0.5, 0)", "least_direct_gap_eV": 1.82, "least_direct_gap_at": "near k = (0.38, 0.46, 0)", "band_gap_with_spin_orbit_eV": 1.66}, "structure": {"origin_choice": 2, "cell": {"a": 7.22, "b": 12.993, "c": 6.095}, "sites": [["Cs", "2a", 0.25, 0.25, 0.0684], ["Cs", "4e", 0.25, 0.0188, 0.6529], ["Ag", "2b", 0.25, 0.75, 0.7999], ["Si", "4e", 0.25, 0.6521, 0.1688], ["Si", "4f", 0.5756, 0.25, 0.5718]], "relaxed_in": "r²SCAN", "starting_structure": "a guess, made by putting other elements into another crystal's structure, and relaxing or resizing it with learned potentials"}, "ground_state": {"method": "r²SCAN", "program": "dft", "energy_above_hull_meV_per_atom": 0, "band_gap_eV": 1.4, "magnetic_order": "none"}, "notes_on_the_results": {"notes": ["The gap with spin–orbit coupling is HSE06's, less the 0.01 eV that the coupling takes from the gap in r²SCAN on this structure."]}, "run_times": {"this_property": ["HSE06 single point with band energies (16 atoms, 32 k-points, bands at 4 k-points): 21 s on 32 vCPUs (AMD EPYC).", "r²SCAN+SOC single point with band energies (16 atoms, 18 k-points, with a search for the band edges over many further k-points): 21 s on 16 vCPUs (AMD EPYC).", "Together these used 17 vCPU-minutes.", "Of these, the runs added for a study of the band edges with spin–orbit coupling (methods run: r²SCAN+SOC) used 5.6 vCPU-minutes.", "A calculation may also rest on runs that weren't added for it."]}}